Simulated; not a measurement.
{"property": "nucleation of a metal on a surface: a small cluster, flat against heaped", "metal": "Zn", "atoms": 2, "substrate": "hydroxylated α-Al₂O₃(0001), with 15.3 bridging OH per nm²", "series": ["Zn clusters on hydroxylated α-Al₂O₃(0001), with 15.3 bridging OH per nm², by the number of atoms", "Clusters of 2 atoms on hydroxylated α-Al₂O₃(0001), with 15.3 bridging OH per nm², by the metal", "Clusters of 2 Zn atoms, by the substrate"], "slab": "The slab was cut from the bulk crystal, with 4 Al–O₃–Al layers, of which the lowest is held. Each outer Al was replaced by three H. Its back is bare and relaxed. Its cell has 154 atoms.", "method": "Plane-wave PAW DFT, with a dipole correction, a 2×2 k-mesh and 0.03 eV of Gaussian smearing, from which the energies are extrapolated to none. r²SCAN+rVV10 (cutoff 570 eV) chose the structures. PBEsol (510 eV) and rev-vdW-DF2 (510 eV) relaxed those again wherever they give a value, with no wider search. All are on r²SCAN+rVV10's lattice. HSE06+D3(BJ) (510 eV) gives single points on r²SCAN+rVV10's structures. In the DFT code each final energy had a search for lower electronic states with collinear spins, which doesn't try every magnetic order. There is no spin–orbit, zero-point or thermal term, and no vibrations were calculated. The free atom is in each method's lowest state, which needn't be the real atom's.", "search": "The learned potentials PET-MAD-S v1.6.0 and PET-OMat-S v1.0.0 (with D3) and a third one relaxed 350 random, grown and altered starts, and any that split or came within 4.3 Å of its periodic image was dropped. r²SCAN+rVV10 at 450 eV on a 1×1 k-mesh shifted off Γ began to relax 14 of their low structures, and went on with 10, of which 4 had the full settings. A potential also chose some of the relaxations' steps, but every structure here ends on DFT's own forces (at most 0.06 eV/Å, or 0.08 in the other relaxed methods).", "definitions": "A cluster is heaped if an atom sits on top of others, or stands over 1.2 Å above one and clearly further from the slab, so an upright one counts. Any other is called flat, and can be tilted, puckered or even three-dimensional. Either may be a saddle. One under which a bond of the slab has parted counts apart, as reacted. Reactions, alloying and defects weren't searched for. But for their difference, the energies are of the lower of flat and heaped, and a positive binding is a gain.", "known_errors": "This method missed our own marks against measurements. In r²SCAN+rVV10, dimers' binding on metals had a median error of 47% (0.09 eV; always guessing the measured median gives 34%), too strong in 6 of 14, with the right sign in 10 of 11 changes over 0.1 eV. Lone atoms' binding, nearly all on metals, had a median error of 26% (0.53 eV; always guessing the measured median gives 15%), too strong in 21 of 26, with the right sign in 48 of 62 changes over 0.1 eV. Whether the flat cluster of six is the lower gave the observed wetting in 50 of 59 pairs, and wrongly said 'wets' in 9 and 'does not wet' in 0, while guessing that metals alone are wetted gets 50. No nitride, silica or passivated face was among these. A search of twice the effort from another seed, on 25 random pairs of this sort, ended over 0.1 eV lower for 8 of 129 structures and as much higher for 1 (by at most 1.2 eV, or 11% of that one's binding against free atoms). It found 6 forms that the first hadn't, and missed 3. With a denser mesh (and a metal one layer thicker) or a wider sheet, the binding per atom of 12 clusters of four against free atoms moved by at most 0.09 eV (2%). Heaped less flat moved by at most 0.11 eV (10% of its mean size), but for one case whose new search missed the lowest heap, by 2.0 eV.", "doubts": ["Some of these results are doubtful; see the notes after them."], "energies_eV": {"binding per atom, against lone adatoms": {"r²SCAN+rVV10": 0.01, "PBEsol": 0.04, "HSE06+D3(BJ)": 0.02}, "binding of the last atom, against a lone adatom": {"r²SCAN+rVV10": 0.02, "PBEsol": 0.09, "HSE06+D3(BJ)": 0.04}, "energy per atom over the bulk metal": {"r²SCAN+rVV10": 1.4, "PBEsol": 1.4}, "binding per atom, against free atoms": {"r²SCAN+rVV10": 0.28, "PBEsol": 0.18, "HSE06+D3(BJ)": 0.38}}, "agreement_on_the_sign": {"binding per atom, against lone adatoms": "too close to tell, as a value is within 0.04 eV of zero"}, "changes_of_form": ["In rev-vdW-DF2 the flat cluster fell apart."], "forms_not_found": {"heaped": "Of the heaped structures that r²SCAN+rVV10 followed, 6 became flat."}, "structures_in_r²SCAN+rVV10": {"surface_cell_ang": [[12.58, 0.0], [-6.29, 10.89]], "flat": {"shape": "a line", "raised_atoms": 0, "distances_between_neighbours_ang": [2.99], "each_atom's_nearest_in_the_slab_ang": ["H 2.85, H 2.91, H 3.09, H 3.21, O 3.22, O 3.23", "O 2.46, H 2.70, H 2.82, H 2.83"], "heights_over_the_clean_slab's_highest_atom_but_H_ang": [2.85, 2.41], "largest_move_of_a_slab_atom_but_H_ang": 0.03, "bader_charge_e": 0.04, "atoms'_Hirshfeld_moments_muB": [0.0, 0.0], "moment_of_the_cell_muB": 0.0, "highest_filled_and_lowest_empty_level_on_the_mesh_from_the_vacuum_eV": [-4.83, -2.04], "binding_within_the_cluster_lifted_off_and_frozen_eV": 0.08, "binding_of_that_frozen_cluster_to_the_slab_eV": 0.48, "distance_to_its_periodic_image_ang": 9.7, "atoms_from_its_middle_ang": ["Zn -0.96 -1.12 0.22", "Zn 0.96 1.12 -0.22"], "nearest_slab_atoms_ang": ["O 1.27 1.47 -2.64", "H -1.23 1.37 -1.78", "H 2.02 2.10 -2.64", "H -0.05 3.26 -1.79", "H 0.97 -1.52 -1.84", "H -1.60 -1.02 -2.62", "H -0.26 -3.37 -1.78", "O -2.35 -1.64 -2.64", "H 3.38 -0.31 -1.78", "O 0.54 -1.18 -2.64", "O -1.31 1.04 -2.67"]}}, "states_in_HSE06+D3(BJ)": {"flat": {"moment_of_the_cell_muB": 0.0, "highest_filled_and_lowest_empty_level_on_the_mesh_from_the_vacuum_eV": [-4.87, -1.8]}, "clean slab": {"band_edges_from_the_vacuum_on_a_3x3_mesh_through_Gamma_eV": [-6.32, -0.63]}}, "lone_adatom": {"binding_against_the_free_atom_eV": {"r²SCAN+rVV10": 0.27, "PBEsol": 0.14, "rev-vdW-DF2": 0.18, "HSE06+D3(BJ)": 0.36}, "in_r²SCAN+rVV10": {"each_atom's_nearest_in_the_slab_ang": ["O 2.44, H 2.73, H 2.77"], "heights_over_the_clean_slab's_highest_atom_but_H_ang": [2.4], "largest_move_of_a_slab_atom_but_H_ang": 0.03, "bader_charge_e": 0.02, "atoms'_Hirshfeld_moments_muB": [0.0], "moment_of_the_cell_muB": 0.0, "highest_filled_and_lowest_empty_level_on_the_mesh_from_the_vacuum_eV": [-5.23, -1.45]}}, "free_atom's_unpaired_electrons": {"r²SCAN+rVV10": 0.0, "PBEsol": 0.0, "rev-vdW-DF2": 0.0, "HSE06+D3(BJ)": 0.0}, "bulk_metal_cohesive_energy_eV": {"r²SCAN+rVV10": 1.69, "PBEsol": 1.58, "rev-vdW-DF2": 1.1}, "clean_slab_in_r²SCAN+rVV10": {"band_edges_from_the_vacuum_on_a_3x3_mesh_through_Gamma_eV": [-5.57, -0.57]}, "notes_on_the_results": {"doubts": ["The program questioned the state or energy of the flat cluster in HSE06+D3(BJ) (dispersion_reference_change)."]}, "run_times": ["relaxations with a learned potential, and not DFT, 5 runs (155 to 156 atoms): 1 to 14 s each on one shared H100.", "search for a cluster's structures on the learned potential PET-MAD-S v1.6.0, 2 runs (155 to 156 atoms): 300 to 680 s each on 8 vCPUs (AMD EPYC).", "search for a cluster's structures on the learned potential PET-OMat-S v1.0.0, 2 runs (155 to 156 atoms): 806 to 1,147 s each on 8 vCPUs (AMD EPYC).", "r²SCAN+rVV10 points of a first look at a cluster, in the DFT code, 2 runs (155 to 156 atoms): 10 to 11 s each on one H100.", "r²SCAN+rVV10 points of a first look at a cluster (first steps chosen on PET-MAD-S v1.6.0, corrected to them), in the DFT code, 8 runs (155 to 156 atoms): 19 to 34 s each on one H100.", "r²SCAN+rVV10 points of a first look at a cluster (first steps chosen on PET-OMat-S v1.0.0, corrected to them), in the DFT code, 8 runs (155 to 156 atoms): 16 to 30 s each on one H100.", "r²SCAN+rVV10 points that relax a cluster (first steps chosen on PET-MAD-S v1.6.0, corrected to them), in the DFT code, 2 runs (156 atoms): 28 to 42 s each on one H100.", "r²SCAN+rVV10 points that relax a cluster (first steps chosen on PET-OMat-S v1.0.0, corrected to them), in the DFT code, 6 runs (155 to 156 atoms): 15 to 40 s each on one H100.", "r²SCAN+rVV10 points that relax a cluster, with the search for lower states (first steps chosen on PET-MAD-S v1.6.0, corrected to them), in the DFT code, 3 runs (155 to 156 atoms): 30 to 59 s each on one H100.", "r²SCAN+rVV10 points that relax a cluster, with the search for lower states (first steps chosen on PET-OMat-S v1.0.0, corrected to them), in the DFT code, 2 runs (156 atoms): 47 to 61 s each on one H100.", "PBEsol points that relax a cluster, with the search for lower states (first steps chosen on PET-MAD-S v1.6.0, corrected to them), in the DFT code, 2 runs (155 to 156 atoms): 25 to 26 s each on one H100.", "rev-vdW-DF2 points that relax a cluster, with the search for lower states (first steps chosen on PET-MAD-S v1.6.0, corrected to them), in the DFT code, 2 runs (155 to 156 atoms): 32 to 47 s each on one H100.", "HSE06+D3(BJ) single point of a cluster on its slab, with the search for lower states, in the DFT code, 2 runs (155 to 156 atoms): 47 to 49 s each on one H100.", "r²SCAN+rVV10 single points of a cluster lifted off its slab, with the search for lower states, in the DFT code (2 atoms): 9 s on one H100.", "r²SCAN+rVV10 relaxation of a clean slab (154 atoms): 156 s on 16 vCPUs (AMD EPYC).", "test of whether clusters break a slab's bonds, on the learned potential PET-MAD-S v1.6.0 (158 atoms): 274 s on 4 vCPUs (AMD EPYC).", "test of whether clusters break a slab's bonds, on the learned potential PET-OMat-S v1.0.0 (158 atoms): 223 s on 4 vCPUs (Intel Xeon).", "drawing of a cluster's random starts, 14 runs (155 to 160 atoms): 2 to 4 s each on 4 vCPUs (AMD EPYC, Intel Xeon).", "r²SCAN+rVV10 points that relax a cluster, in the DFT code (155 atoms): 9 s on one H100.", "r²SCAN+rVV10 points that relax a cluster, with the search for lower states, in the DFT code (155 atoms): 26 s on one H100.", "PBEsol relaxation of a clean slab, 2 runs (154 atoms): 37 to 89 s each on 16 vCPUs (AMD EPYC).", "rev-vdW-DF2 relaxation of a clean slab, 2 runs (154 atoms): 47 to 117 s each on 16 vCPUs (AMD EPYC).", "r²SCAN+rVV10 single point of a clean slab, with the search for lower states, in the DFT code (154 atoms): 119 s on 16 vCPUs (AMD EPYC).", "r²SCAN+rVV10 states of a free atom in the DFT code (1 atoms): 24 s on 8 vCPUs (AMD EPYC).", "r²SCAN+rVV10 relaxation of a bulk metal in the DFT code (2 atoms): 16 s on 8 vCPUs (AMD EPYC).", "r²SCAN+rVV10 single point of a clean slab, for its band edges, in the DFT code (154 atoms): 10 s on one H200.", "PBEsol single point of a clean slab, with the search for lower states, in the DFT code (154 atoms): 77 s on 16 vCPUs (AMD EPYC).", "PBEsol states of a free atom in the DFT code (1 atoms): 13 s on 8 vCPUs (AMD EPYC).", "PBEsol relaxation of a bulk metal in the DFT code (2 atoms): 9 s on 8 vCPUs (AMD EPYC).", "rev-vdW-DF2 single point of a clean slab, with the search for lower states, in the DFT code (154 atoms): 87 s on 16 vCPUs (AMD EPYC).", "rev-vdW-DF2 states of a free atom in the DFT code (1 atoms): 20 s on 8 vCPUs (AMD EPYC).", "rev-vdW-DF2 relaxation of a bulk metal in the DFT code (2 atoms): 12 s on 8 vCPUs (AMD EPYC).", "HSE06+D3(BJ) single point of a clean slab, with the search for lower states, in the DFT code (154 atoms): 43 s on one H200.", "HSE06+D3(BJ) states of a free atom in the DFT code (1 atoms): 50 s on 8 vCPUs (AMD EPYC).", "HSE06+D3(BJ) single point of a clean slab, for its band edges, in the DFT code (154 atoms): 13 s on one H100."]}